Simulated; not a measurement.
{"formula": "Cs2NaLuI6", "space_group": "Fm-3m", "property": "effective masses", "method": {"name": "r²SCAN+rVV10 without spin–orbit coupling or phonons, as the bare bands' conductivity masses, averaged over each edge's carriers at 300 K", "program": "The DFT code and BoltzTraP2 26.3.1", "known_error": "In our tests against HSE06 with spin–orbit coupling, r²SCAN's mean masses were 8% off for the electrons of 12 semiconductors and 13% off for the holes of nine, which were mostly too light."}, "notes": ["The distance to the next band is the least at one k-point, among the states within 0.1 eV of the edge.", "Spin–orbit coupling on its heavy atoms can change the masses markedly.", "Spin–orbit coupling splits a degenerate valence top, and in our tests on nine cubic crystals made the holes' density-of-states mass 1.8 times lighter.", "The remaining notes are on the crystal's structure and ground state.", "The gap of a halide in r²SCAN+rVV10 is typically 25 to 35% too narrow, by our tests.", "With spin–orbit coupling a gap in r²SCAN+rVV10 is usually too narrow, so it needn't be nearer the real one than the gap without."], "values": {"electron_mass_mₑ": 1.2, "electron_density_of_states_mass_mₑ": 3.4, "effective_density_of_conduction_states_at_300_K_per_cm3": 1.6e+20, "conduction_bottom_at": "Γ", "distance_to_the_next_conduction_band_eV": 0.0, "hole_mass_mₑ": 1.3, "hole_density_of_states_mass_mₑ": 5.1, "effective_density_of_valence_states_at_300_K_per_cm3": 2.9e+20, "valence_top_at": "Γ", "distance_to_the_next_valence_band_eV": 0.0}, "structure": {"cell": {"a": 12.016}, "sites": [["Cs", "8c", 0.25, 0.25, 0.25], ["Na", "4a", 0, 0, 0], ["Lu", "4b", 0.5, 0.5, 0.5], ["I", "24e", 0.255, 0, 0]], "relaxed_in": "r²SCAN+rVV10", "starting_structure": "a guess, made by putting other elements into another crystal's structure, and relaxing or resizing it with learned potentials"}, "ground_state": {"method": "r²SCAN+rVV10", "program": "dft", "energy_above_hull_meV_per_atom": 11, "magnetic_order": "none"}, "notes_on_the_results": {"notes": ["Three bands meet at the conduction bottom, to within 5 meV.", "Three bands meet at the valence top, to within 5 meV."]}, "run_times": {"this_property": ["r²SCAN+rVV10 single point with band energies, 3 runs (10 atoms, 3×3×3 k-mesh): from 7 s (bands at 1 k-point) to 16 s (bands at 31 k-points) on 4 vCPUs, summing to 34 s.", "r²SCAN+rVV10 single point with band energies, 4 runs (10 atoms, 3×3×3 k-mesh): from 9 s (bands at 57 k-points) to 22 s (bands at 320 k-points) on 16 vCPUs, summing to 57 s.", "BoltzTraP2, band interpolation and Boltzmann transport (10 atoms, 9 bands, 223 irreducible k-points): 7 s on 4 vCPUs (Intel Xeon).", "Together these used 18 vCPU-minutes."]}}